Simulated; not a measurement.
{"material": "P6₃/mmc Tm(0001) on Fm-3m ZrO₂(111)", "family": "metals on semiconductors and insulators", "design": {"substrate": "ZrO2 Fm-3m", "film": "Tm", "fit": 1}, "method": "One abrupt interface between two stoichiometric slabs in vacuum, at 0 K, with the film strained to the substrate. Indices are on the axes of each space group's standard setting. Each crystal was relaxed beforehand in r²SCAN+rVV10 in VASP. The learned potential PET-MAD ranked its faces and endings, and with D3 chose the arrangement, and but for magnetic metals and some other magnets set the film's thinning and inner displacements and each slab's far face, which DFT holds as they are. r²SCAN+rVV10 in our DFT code (PAW, 480 eV, dipole correction) relaxed up to 6 Å on each side of the interface, and the same atoms of each slab alone, for up to three pairs of endings. The values are those of the pair with the highest work of separation less the cost of its two cuts, which is the potential's less what the bare slabs gain in DFT. Band edges are those of the unstrained bulk crystals in HSE06, plus any spin–orbit shift from r²SCAN in VASP, lined up by the atoms' potentials in each slab's middle, and followed to the interface along any field there.", "check_against_measurements": {"summary": "The barriers were compared with published measurements on 249 pairs, whatever face was measured and with a pair's two barriers related by its measured gap, and were 0.45 eV off for electrons and 0.53 for holes (root mean square), with the largest misses on wide gaps. Their differences between two substrates under one metal beat predicting none, though for electrons only narrowly without the gaps of over 5 eV, but those between two metals on one substrate didn't: they were 0.44 eV off against 0.38, though 70% of those measured at 0.2 eV or more had the right sign. The works were compared with those of 62 pairs, mostly from liquid drops on ceramics or glass and then raised by 28% (the median by which the solid metals' calculated surface energies exceed their liquids' measured surface tensions), and were 0.76 J/m² too high on average, most of all on nitrides, SiC and diamond, and their differences were worse than predicting none (1.04 against 0.54 J/m²). The dipole is unchecked. Where two metals' barriers were calculated to differ by 0.65 eV or more, the measured difference was typically a third of that, so a ranking of metals is the calculation's, and may not hold in real contacts. The 25 electron barriers that were calculated at 0.6 eV or less, with 1.5 eV or more for holes, were 0.5 eV too low on average. About a fifth of the library was added after this comparison: most of its magnets, ordered alloys and semimetals, every crystal of over 24 atoms, and those with Pr, Nd or a noble gas. Eleven electron barriers with those metals, seven of them Cr's, were then 0.77 eV off, or 0.43 without Cr on BN, which was 2.2 eV too low. Three more were stopped unfinished.", "properties": {"electron barrier": {"bar": "missed, with an error in a change of substrate of 0.63 eV, against a bar of 0.40 and 1.31 for predicting no change", "least_change_taken_as_resolved": "0.65 eV"}, "hole barrier": {"bar": "missed, with an error in a change of substrate of 0.80 eV, against a bar of 0.40 and 1.71 for predicting no change", "least_change_taken_as_resolved": "0.8 eV"}}, "failed": {"a barrier's change between two metals on one substrate": "an error of 0.44 eV, against a bar of 0.40 and 0.38 for predicting no change", "work of separation": "an error in a change of 1.04 J/m², against a bar of 0.45 and 0.54 for predicting no change"}}, "known_limit": "Against measurements of liquid metals on crystals with a gap, this method's works of separation did worse than predicting no change. They are those of ideal, clean faces, and can be many times the measured ones, above all on diamond, SiC and nitrides. Where our DFT code holds a lanthanide's 4f shell in the core, it uses pslibrary's PAW files with an added f projector. That projector was set by agreement with VASP, so a repeat in VASP isn't wholly independent. Our DFT code often warns that a k-mesh, which is shifted off Γ, lacks the crystal's symmetry. For 107 bulk crystals with that warning, the HSE06 gaps were within 0.1 eV of VASP's. Its effect on the slabs is untested.", "warnings": ["The 4f electrons of Tm are held in the core, as for a trivalent atom, by pslibrary's PAW files with an added f projector that was set by agreement with VASP.", "Nothing tests how far the two crystals would react in time, or whether this interface could be grown. Other faces, endings or oxygen contents can give very different values."], "caution": "Some of these results are doubtful; see the notes after them.", "substrate": {"formula": "ZrO2", "space_group": "Fm-3m", "lattice_lengths_A": [5.081, 5.081, 5.081], "face": "(111)", "cells_in_the_ending": 1, "outer_planes_before_relaxing": "O, Zr at 0.7 Å, O at 1.5 Å, O at 2.9 Å", "on_the_relaxed_bare_face": "each element's outermost atom lies at a depth of 0.0 Å for O and 0.8 Å for Zr", "hse06_gap_eV": 5.0, "r2scan_rvv10_gap_without_spin_orbit_coupling_eV": 3.89, "spin_orbit_coupling_included": true, "bare_ionisation_energy_eV": 7.88, "bare_electron_affinity_eV": 2.89}, "film": {"formula": "Tm", "space_group": "P6_3/mmc", "lattice_lengths_A": [3.548, 3.548, 5.491], "face": "(0001)", "cells_in_the_ending": 1, "outer_planes_before_relaxing": "Tm, Tm at 2.7 Å", "note": "The lattice lengths are the unstrained crystal's, and the bare levels the strained film's.", "bare_work_function_eV": 3.37}, "fit": "1 cell of Tm(0001) on 1 of ZrO₂(111), with [1-210] along [10-1], in 11.2 Å² and 26 atoms; the film is strained by +1.3% and +1.3% in the plane and −1.0% along its normal", "values": {"electron_barrier_eV": 0.47, "hole_barrier_eV": 4.53, "work_of_separation_J_per_m2": 2.33, "shortest_distance_across_A": 2.13, "interface_dipole_eV": 0.01}, "standard_errors": {"electron_barrier_eV": 0.2, "hole_barrier_eV": 0.2, "interface_dipole_eV": 0.2}, "definitions": {"electron_barrier_eV": "The substrate's conduction edge less the Fermi level.", "hole_barrier_eV": "The Fermi level less the substrate's valence edge.", "work_of_separation_J_per_m2": "The energy to part the interface into two relaxed slabs, with the film still strained.", "shortest_distance_across_A": "The shortest distance between an atom of the substrate and one of the film.", "interface_dipole_eV": "How far joining raises the film's levels against the substrate's, from where a common vacuum level puts them.", "standard_errors": "Rough allowances for tied endings, a field in a slab, charge in r²SCAN's bands or a semimetal's gap on the k-mesh. They aren't statistical, and leave out the method's own error."}, "search": ["the learned potential PET-MAD, with D3's dispersion, relaxed 32 placings, and has a work of separation of 2.43 J/m² for this one", "ZrO₂ ends, before relaxing and in one cell of its face, in O, Zr at 0.7 Å, O at 1.5 Å, O at 2.9 Å", "Tm ends, before relaxing and in one cell of its face, in Tm, Tm at 2.7 Å", "the potential has no spin, and was given Y in place of Tm"], "other_endings": [], "bonding": "shortest distance across 2.13 Å (Tm–O, the film's atom first); contacts within 1.17 times their covalent radii and 0.7 Å of both atoms' shortest: Tm–O 8.9 per nm² at 2.13 Å", "structure": {"cell_A": [[3.593, 0.0, 0.0], [-1.796, 3.111, 0.0], [0.0, 0.0, 46.08]], "symbols": "O Zr O O Zr O O Zr O O Zr O O Zr O O Zr O O Zr O Tm Tm Tm Tm Tm", "substrate_atoms": 21, "positions_from_the_learned_potential_A": [[0.0, 2.07, 6.65], [1.79, 3.1, 7.45], [1.8, 1.04, 8.19], [1.8, 3.11, 9.6], [1.79, 1.03, 10.34], [0.0, 2.07, 11.07], [1.8, 1.04, 12.54], [0.0, 2.07, 13.27], [-0.0, 0.0, 14.01], [0.0, 2.07, 15.47], [-0.0, 0.0, 16.21], [1.8, 1.04, 16.94], [-0.0, 0.0, 18.41], [1.8, 1.04, 19.14], [0.0, 2.07, 19.87], [1.8, 1.04, 21.37], [-0.0, 2.08, 22.03], [0.0, 0.0, 22.82], [-0.0, 2.08, 24.3], [-0.0, 0.0, 24.96], [1.8, 1.04, 25.86], [1.82, 1.03, 39.43], [-1.78, 3.11, 36.67], [1.81, 1.04, 33.8], [-1.78, 3.11, 30.91], [1.8, 1.04, 28.06]], "relaxed_positions_A": [[0.0, 2.07, 6.65], [1.79, 3.1, 7.45], [1.8, 1.04, 8.19], [1.8, 3.11, 9.6], [1.79, 1.03, 10.34], [0.0, 2.07, 11.07], [1.8, 1.04, 12.54], [0.0, 2.07, 13.27], [0.0, 0.0, 14.01], [0.0, 2.07, 15.47], [0.0, 0.0, 16.21], [1.8, 1.04, 16.94], [0.0, 0.0, 18.41], [1.8, 1.04, 19.14], [0.0, 2.07, 19.87], [1.8, 1.04, 21.34], [0.0, 2.07, 22.07], [-0.0, 0.0, 22.8], [0.0, 2.07, 24.29], [0.0, -0.0, 25.01], [1.8, 1.04, 25.83], [1.81, 1.03, 39.18], [-1.79, 3.11, 36.42], [1.8, 1.04, 33.56], [-1.8, 3.11, 30.8], [1.8, 1.04, 27.96]], "largest_force_eV_per_A": 0.033}, "notes_on_the_results": {"warnings": ["The Fermi level has reached r²SCAN's own conduction band, whose carriers hold it back, so the barriers are less sure. The edges are read just behind the relaxed atoms."]}, "run_times": ["structure search with the learned potential PET-MAD and D3 (26 atoms): 84 s on 16 vCPUs (Intel Xeon).", "r²SCAN+rVV10 potentials and edges of a bulk crystal in our DFT code (3 atoms): 3 s on 16 vCPUs (AMD EPYC).", "HSE06 band edges of a bulk crystal in our DFT code (3 atoms): 7 s on 16 vCPUs (Intel Xeon).", "r²SCAN+rVV10 relaxation of a slab in our DFT code, 3 runs (5 to 26 atoms): 19 to 72 s each on 16 vCPUs (AMD EPYC).", "r²SCAN+rVV10 single point of a slab in our DFT code, 3 runs (5 to 26 atoms): 11 to 36 s each on 16 vCPUs (AMD EPYC)."]}